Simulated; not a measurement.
{"series": "The 180° wall on (010), with the tetragonal pattern reversed and the polar layers in register, which is locally Pbca, moving so that the threefold oxygens pass through the cations' plane, into the next tetrahedron along c, in Hf₀.₅Zr₀.₅O₂ (ordered, in planes that alternate along c), with a vacancy of O, with a charge of +2, at (0.25, 0.75, 0.25) of the non-polar parent's cell", "what_changes": "the biaxial strain", "about": "These values are gathered from the members' own records, and the series may have further members that aren't given here. A pair of members is compared in the methods that have both. The methods disagree on it if two put it in opposite orders, each by more than any stated margin, and it's otherwise too close to tell if one is within that margin. Signs are counted likewise. A percentage is null where the mean size is within the margin. Agreement between methods doesn't show that they're right.", "quantities": [{"quantity": "the defect's binding energy to the wall, in eV", "methods_and_checks": ["Plane-wave PAW DFT at 0 K in the DFT code. The structures are r²SCAN+rVV10's, and the other methods are single points on those, scaled to their own lattices. No measured binding energy was found. In cells of 1.5 to 2.25 times the area, those of 54 cases in wurtzites changed on average by 7% of their mean size (one more took another form), three in PbTiO₃ by 27% and nine in HfO₂ by 23%."], "members": [{"member": "0%", "LDA": -0.003}, {"member": "+1%", "r²SCAN": 0.0}]}, {"quantity": "the barrier of the step through the defect, as the mean of its two directions, less the clean wall's, in eV", "methods_and_checks": ["Plane-wave PAW DFT at 0 K in the DFT code. The structures are r²SCAN+rVV10's, and the other methods are single points on those, scaled to their own lattices. These barriers are for a periodic cell, and none has been checked against a measurement. In AlN eight defects' effects on one changed by 100% of their mean size, on average, in a cell of twice the area."], "members": [{"member": "0%", "note": "Switching carries the defect along, and a wall that leaves it behind wasn't calculated.", "r²SCAN+rVV10": 0.262, "r²SCAN": 0.232, "PBEsol": 0.229, "LDA": 0.271, "HSE06": 0.212}, {"member": "+1%", "note": "Switching carries the defect along, and a wall that leaves it behind wasn't calculated.", "r²SCAN+rVV10": 0.223, "r²SCAN": 0.188, "PBEsol": 0.19, "LDA": 0.236, "HSE06": 0.16}], "agreement": {"margin": 0.02, "all methods": {"on_each_member's_sign": {"agree": 2, "disagree": 0}, "on_each_pair's_order": {"agree": 1, "disagree": 0}}, "r²SCAN against r²SCAN+rVV10": {"on_each_member's_sign": {"agree": 2, "disagree": 0}, "on_each_pair's_order": {"agree": 1, "disagree": 0}, "mean_difference": -0.0325, "mean_absolute_difference_as_percent_of_the_mean_size": 13.4, "mean_absolute_difference_in_changes_between_members_as_percent_of_their_mean_size": 12.8}, "PBEsol against r²SCAN+rVV10": {"on_each_member's_sign": {"agree": 2, "disagree": 0}, "on_each_pair's_order": {"agree": 1, "disagree": 0}, "mean_difference": -0.033, "mean_absolute_difference_as_percent_of_the_mean_size": 13.6, "mean_absolute_difference_in_changes_between_members_as_percent_of_their_mean_size": 0.0}, "LDA against r²SCAN+rVV10": {"on_each_member's_sign": {"agree": 2, "disagree": 0}, "on_each_pair's_order": {"agree": 1, "disagree": 0}, "mean_difference": 0.011, "mean_absolute_difference_as_percent_of_the_mean_size": 4.5, "mean_absolute_difference_in_changes_between_members_as_percent_of_their_mean_size": 10.3}, "HSE06 against r²SCAN+rVV10": {"on_each_member's_sign": {"agree": 2, "disagree": 0}, "on_each_pair's_order": {"agree": 1, "disagree": 0}, "mean_difference": -0.0565, "mean_absolute_difference_as_percent_of_the_mean_size": 23.3, "mean_absolute_difference_in_changes_between_members_as_percent_of_their_mean_size": 33.3}}}, {"quantity": "the highest climb to pass the defect, in the harder direction, less the clean wall's barrier, in eV", "methods_and_checks": ["Plane-wave PAW DFT at 0 K in the DFT code. The structures are r²SCAN+rVV10's, and the other methods are single points on those, scaled to their own lattices. These barriers are for a periodic cell, and none has been checked against a measurement. In AlN eight defects' effects on one changed by 100% of their mean size, on average, in a cell of twice the area."], "members": [{"member": "0%", "note": "Switching carries the defect along, and a wall that leaves it behind wasn't calculated.", "r²SCAN+rVV10": 0.374, "r²SCAN": 0.339, "PBEsol": 0.326, "LDA": 0.376, "HSE06": 0.328}, {"member": "+1%", "note": "Switching carries the defect along, and a wall that leaves it behind wasn't calculated.", "r²SCAN+rVV10": 0.331, "r²SCAN": 0.329, "PBEsol": 0.282, "LDA": 0.33, "HSE06": 0.329}], "agreement": {"margin": 0.02, "all methods": {"on_each_member's_sign": {"agree": 2, "disagree": 0}, "on_each_pair's_order": {"agree": 0, "disagree": 0, "too_close_to_tell": 1}}, "r²SCAN against r²SCAN+rVV10": {"on_each_member's_sign": {"agree": 2, "disagree": 0}, "on_each_pair's_order": {"agree": 0, "disagree": 0, "too_close_to_tell": 1}, "mean_difference": -0.0185, "mean_absolute_difference_as_percent_of_the_mean_size": 5.2, "mean_absolute_difference_in_changes_between_members_as_percent_of_their_mean_size": 76.7}, "PBEsol against r²SCAN+rVV10": {"on_each_member's_sign": {"agree": 2, "disagree": 0}, "on_each_pair's_order": {"agree": 1, "disagree": 0}, "mean_difference": -0.0485, "mean_absolute_difference_as_percent_of_the_mean_size": 13.8, "mean_absolute_difference_in_changes_between_members_as_percent_of_their_mean_size": 2.3}, "LDA against r²SCAN+rVV10": {"on_each_member's_sign": {"agree": 2, "disagree": 0}, "on_each_pair's_order": {"agree": 1, "disagree": 0}, "mean_difference": 0.0005, "mean_absolute_difference_as_percent_of_the_mean_size": 0.4, "mean_absolute_difference_in_changes_between_members_as_percent_of_their_mean_size": 7.0}, "HSE06 against r²SCAN+rVV10": {"on_each_member's_sign": {"agree": 2, "disagree": 0}, "on_each_pair's_order": {"agree": 0, "disagree": 0, "too_close_to_tell": 1}, "mean_difference": -0.024, "mean_absolute_difference_as_percent_of_the_mean_size": 6.8, "mean_absolute_difference_in_changes_between_members_as_percent_of_their_mean_size": 102.3}}}]}